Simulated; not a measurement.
{"property": "local vibrational modes of a defect", "host": "α-quartz SiO₂", "formula": "SiO2", "defect": "C on a site of Si paired with N on a site of O", "symbol": "C_Si–N_O", "charge": "-1", "space_group_of_the_host": "P3_221", "series": ["Local modes of N on a site of O paired with another defect, in α-quartz SiO₂", "Local modes of C_Si–N_O in α-quartz SiO₂, by charge", "Local modes of C_Si–N_O(-1) across hosts"], "method": "Every value is calculated by DFT, and not measured, in the plane-wave PAW program VASP 6.6.1, and is in the meta-GGA r²SCAN unless it's under another method's name. The cell has 72 sites, on the lattice of r²SCAN in our DFT code, with one mean-value k-point, a cutoff of 500 eV and the PAW files C_GW_new, N_GW_new, O_GW_new and Si. Its charge has a uniform background, and its forces no correction for that. Each run began with a rough one in PBEsol, from neutral atoms, whose mismatch in charge can set off a BRMIX warning there. The form and spin that it starts from were the lowest at this charge in HSE06, in a search of many sites, shapes and spins in our DFT code, on an earlier build, in which this charge is stable for some Fermi levels. That leaves out states whose carrier spreads into the host's bands. Such a search misses a lower form in about 4% of cases. r²SCAN relaxed that start, and moved each light atom (N#2 and C#1) by ±0.02 Å along three axes. The other force constants began as the perfect supercell's in r²SCAN, with guessed springs for new bonds. Those that a local mode needs were then calculated, by further moves along it, until at least 95% of it lay along calculated moves. That analysis is by our own code. To compare methods, the screened hybrid HSE06 and the GGAs PBEsol and RPBE were each set to relax the defect in that cell, and to move it there along the highest of those modes, up to three (only the highest of a degenerate set), allowing for a small change in their shape. All keep that one lattice. Each method's own would change its values. There is no dispersion term, spin–orbit coupling, temperature or zero-point expansion of the lattice.", "lab_check": "For modes of heavier atoms, r²SCAN passed a check against 45 measured lines in semiconductors, with none in an oxide. It found no mode for one. Its harmonic values of the rest were 2.0% off on average and 9% at worst, and its changes between defects in one host were 8% off, with the right sign in 269 of the 270 that were over 3%. HSE06 was about 2% off, and PBEsol and RPBE 3 to 4% too low. Over both H and heavier atoms, 45 isotope shifts were 4.6% off. Most of the measured lines were read in abstracts, reviews and tables, and no mode in a gap of the host's bands was among them.", "known_error": "In 95 defects in oxides, nitrides and other crystals with wide gaps, a cell of about twice this size changed local modes by 0.5% on average and 2.6% at most, but for one that relaxed otherwise. A 2×2×2 k-mesh changed those of about 120 defects by 0.2% on average and 3% at most. Harder PAW files at 950 eV changed 115 defects' modes by 0.5% on average and 7% at most. Moving every atom changed three defects' by at most 0.2%. A mode near a band's edge can count as local in one cell and not in another, and one can be missed if it's weakly localised, above all in a gap, or if it lies mostly on a displaced neighbour. Under 1,000 cm⁻¹ HSE06's values, which come from its forces, are now and then rough. ", "definitions": "A local mode here lies outside the perfect crystal's phonon bands (over 1% above their top, or in a gap and 2.5% clear of them), and has at least 30% of its kinetic energy on the light atoms and their neighbours. The defect's other atoms may have modes of their own, which are given apart, and only where they were calculated and lie over 2% above the bands. The point group is that of the atoms within about 3 Å of the defect, to 0.05 Å. Modes that it makes degenerate are given as one, at their mean, since the cell's shape and its k-points can split them, and can lower the point group too. Wavenumbers are harmonic unless they're called anharmonic, and are for each element's commonest isotope. Whether a mode shows in infrared absorption or Raman scattering isn't calculated. A light atom's force constants and own wavenumbers are with every other atom held, along its three principal axes, and aren't lines of a spectrum. Its quartiles are those of the wavenumbers among which its kinetic energy along that axis is shared once all atoms move. Inside the host's bands these are rough, since they rest mostly on the perfect crystal's force constants, and are no sharp lines. A small v is a vacancy.", "notes": ["In the search r²SCAN preferred a somewhat different structure, so in r²SCAN this one may be metastable."], "structure_in_r²SCAN": {"shape": "One C lies on a 4-fold site of Si, with 1 N at 1.32 Å and 3 O at 1.45 to 1.49 Å. One N lies on a 2-fold site of O, with 1 C at 1.32 Å and 1 Si at 1.63 Å. Those two atoms are 1.32 Å apart.", "point_group": "C1", "atoms_Å": {"C#1": "0.000 0.000 0.000", "N#2": "0.091 -0.797 -1.050", "O#3": "-0.579 1.296 -0.273", "O#4": "1.248 0.370 0.665", "O#5": "-0.828 -0.544 1.109", "Si#6": "1.000 -2.034 -1.602", "Si#7": "-1.307 1.910 -1.582", "Si#8": "2.301 -0.168 1.748", "Si#9": "-2.266 -0.202 1.744"}, "largest_force_left_eV/Å": 0.007}, "electrons_in_r²SCAN": {"net_spin_μB": 0, "least_gap_within_one_spin_at_the_k_point_eV": 4.65, "energies_of_other_net_spins_above_it_unrelaxed_eV": {"2 μB": 5.39}}, "top_of_the_host's_phonon_bands_in_r²SCAN": "1226 cm⁻¹, from the force constants of a perfect cell of 144 sites. Those lack the long-range field of the longest longitudinal optical waves, which may lie higher, or in a gap. Without that field a gap among the optical bands can also close, and a mode in it then isn't listed.", "local_modes": [{"r²SCAN_wavenumber_cm⁻¹": 1450, "degeneracy": 1, "lies": "18% above the host's phonon bands", "motion": "It's shared by C#1 and N#2.", "shares_of_its_kinetic_energy": {"N#2": 0.6, "C#1": 0.29}, "moves_for_a_longest_of_1": {"C#1": "-0.09 0.49 0.57", "N#2": "0.26 -0.70 -0.67", "O#3": "-0.06 0.08 -0.07", "O#4": "0.11 -0.02 0.06", "O#5": "-0.10 -0.03 0.08", "Si#6": "-0.07 0.09 0.05", "Si#7": "0.03 -0.01 0.05", "Si#8": "-0.04 0.02 -0.04", "Si#9": "0.06 -0.01 -0.03"}, "changes_of_bonds_with_those_moves": {"C#1–N#2": 1.73, "N#2–Si#6": -1.02, "C#1–O#3": -0.27, "C#1–O#4": -0.19, "C#1–O#5": -0.16}, "direction_of_N#2's_move": "48° from the c axis", "isotopes_in_r²SCAN": [{"change": "¹⁵N in place of ¹⁴N at N#2", "wavenumber_cm⁻¹": 1422, "shift_cm⁻¹": -28.5}, {"change": "¹³C in place of ¹²C at C#1", "wavenumber_cm⁻¹": 1434, "shift_cm⁻¹": -15.9}], "by_method_cm⁻¹": {"r²SCAN": 1450, "HSE06": 1462, "PBEsol": 1429, "RPBE": 1423}, "methods'_range_as_%_of_their_mean": 2.7}, {"r²SCAN_wavenumber_cm⁻¹": 1003, "degeneracy": 1, "lies": "in the gap between the host's phonon bands, from 861 to 1062 cm⁻¹", "shares_of_its_kinetic_energy": {"C#1": 0.34, "Si#6": 0.18, "N#2": 0.16, "O#3": 0.06, "O#4": 0.05, "O#5": 0.03, "Si#8": 0.03}, "moves_for_a_longest_of_1": {"C#1": "0.04 0.69 0.72", "N#2": "-0.46 0.42 0.13", "O#3": "-0.11 -0.11 -0.34", "O#4": "0.22 -0.18 0.14", "O#5": "0.13 -0.13 -0.19", "Si#6": "0.26 -0.34 -0.21", "Si#7": "0.05 0.00 0.11", "Si#8": "-0.13 0.06 -0.13", "Si#9": "-0.08 0.00 0.03"}, "changes_of_bonds_with_those_moves": {"C#1–N#2": 0.6, "N#2–Si#6": 1.09, "C#1–O#3": -0.46, "C#1–O#4": -0.33, "C#1–O#5": -0.43}, "direction_of_C#1's_move": "44° from the c axis", "isotopes_in_r²SCAN": [{"change": "¹⁵N in place of ¹⁴N at N#2", "wavenumber_cm⁻¹": 998, "shift_cm⁻¹": -5.4}, {"change": "¹³C in place of ¹²C at C#1", "wavenumber_cm⁻¹": 989, "shift_cm⁻¹": -13.8}, {"change": "³⁰Si in place of ²⁸Si at Si#6", "wavenumber_cm⁻¹": 997, "shift_cm⁻¹": -5.9}], "by_method_cm⁻¹": {"r²SCAN": 1003, "HSE06": 1020, "PBEsol": 982, "RPBE": 974}, "methods'_range_as_%_of_their_mean": 4.7}, {"r²SCAN_wavenumber_cm⁻¹": 978, "degeneracy": 1, "lies": "in the gap between the host's phonon bands, from 861 to 1062 cm⁻¹", "shares_of_its_kinetic_energy": {"O#5": 0.41, "Si#9": 0.25, "C#1": 0.1, "O#4": 0.05, "N#2": 0.05, "O#3": 0.03, "Si#6": 0.03}, "moves_for_a_longest_of_1": {"C#1": "-0.16 -0.19 0.50", "N#2": "-0.09 0.35 -0.05", "O#3": "0.20 -0.16 0.09", "O#4": "-0.10 0.17 -0.30", "O#5": "-0.90 0.16 0.41", "Si#6": "0.10 -0.14 -0.08", "Si#7": "-0.08 0.08 -0.10", "Si#8": "0.08 -0.05 0.09", "Si#9": "0.52 -0.09 -0.26"}, "changes_of_bonds_with_those_moves": {"C#1–N#2": 0.12, "N#2–Si#6": 0.49, "C#1–O#4": -0.22, "C#1–O#5": 0.21}, "isotopes_in_r²SCAN": [{"change": "¹⁵N in place of ¹⁴N at N#2", "wavenumber_cm⁻¹": 976, "shift_cm⁻¹": -1.9}, {"change": "¹³C in place of ¹²C at C#1", "wavenumber_cm⁻¹": 974, "shift_cm⁻¹": -4.2}], "by_method_cm⁻¹": {"r²SCAN": 978, "HSE06": 991, "PBEsol": 957, "RPBE": 945}, "methods'_range_as_%_of_their_mean": 4.8}, {"r²SCAN_wavenumber_cm⁻¹": 955, "degeneracy": 1, "lies": "in the gap between the host's phonon bands, from 861 to 1062 cm⁻¹", "motion": "It's mostly a motion of other atoms, with under a tenth of its kinetic energy on N#2 and C#1.", "shares_of_its_kinetic_energy": {"O#3": 0.34, "Si#7": 0.2, "O#4": 0.18, "Si#8": 0.14, "C#1": 0.06}, "moves_for_a_longest_of_1": {"C#1": "-0.41 0.16 -0.13", "N#2": "0.15 0.03 0.13", "O#3": "-0.39 0.55 -0.74", "O#4": "-0.51 0.09 -0.51", "O#5": "0.04 -0.13 0.13", "Si#7": "0.27 -0.26 0.43", "Si#8": "0.34 -0.13 0.32", "Si#9": "0.05 0.01 -0.05"}, "changes_of_bonds_with_those_moves": {"C#1–O#3": 0.45, "C#1–O#4": -0.27}, "isotopes_in_r²SCAN": [{"change": "¹³C in place of ¹²C at C#1", "wavenumber_cm⁻¹": 953, "shift_cm⁻¹": -1.8}]}], "light_atoms_in_r²SCAN": [{"atom": "N#2", "neighbours_Å": {"C#1": 1.322, "Si#6": 1.631}, "angle_between_them_°": 140, "principal_axes": [{"axis": "-0.30 0.71 0.64", "force_constant_eV/Å²": 77.5, "own_wavenumber_cm⁻¹": 1227, "quartiles_cm⁻¹": [1000, 1450, 1450]}, {"axis": "0.74 -0.25 0.62", "force_constant_eV/Å²": 15.4, "own_wavenumber_cm⁻¹": 546, "quartiles_cm⁻¹": [290, 510, 600]}, {"axis": "-0.60 -0.66 0.45", "force_constant_eV/Å²": 8.32, "own_wavenumber_cm⁻¹": 402, "quartiles_cm⁻¹": [180, 290, 490]}]}, {"atom": "C#1", "neighbours_Å": {"N#2": 1.322, "O#3": 1.446, "O#4": 1.462, "O#5": 1.487}, "principal_axes": [{"axis": "-0.13 0.68 0.72", "force_constant_eV/Å²": 51.0, "own_wavenumber_cm⁻¹": 1075, "quartiles_cm⁻¹": [850, 1000, 1450]}, {"axis": "-0.62 0.51 -0.60", "force_constant_eV/Å²": 27.9, "own_wavenumber_cm⁻¹": 795, "quartiles_cm⁻¹": [760, 850, 850]}, {"axis": "0.78 0.52 -0.35", "force_constant_eV/Å²": 20.8, "own_wavenumber_cm⁻¹": 687, "quartiles_cm⁻¹": [630, 720, 750]}]}], "bonds_by_method_Å": {"C#1–N#2": {"r²SCAN": 1.322, "HSE06": 1.328, "PBEsol": 1.328, "RPBE": 1.326}}, "host_crystal": {"primitive_cell_Å": ["4.9192 0.0000 0.0000", "-2.4596 4.2602 0.0000", "0.0000 0.0000 5.4160"], "supercell_matrices": {"72 sites": [[-1, -2, -1], [1, 2, -1], [2, 0, -1]]}}, "run_times": ["r²SCAN relaxation, force constants and local modes, in VASP, in the small cell (72 atoms): 5,722 s on 16 vCPUs (Intel Xeon).", "HSE06 relaxation and displacements, in VASP, in the small cell (72 atoms): 2,781 s on 16 vCPUs (AMD EPYC).", "PBEsol relaxation and displacements, in VASP, in the small cell (72 atoms): 647 s on 16 vCPUs (AMD EPYC).", "RPBE relaxation and displacements, in VASP, in the small cell (72 atoms): 359 s on 16 vCPUs (AMD EPYC).", "r²SCAN single point at another spin, in VASP, in the small cell (72 atoms): 83 s on 16 vCPUs (AMD EPYC)."]}